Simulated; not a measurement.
{"series": "Mg clusters on bare β-Mo₂N(001)", "what_changes": "the number of atoms", "about": "These values are gathered from the members' own records, and the series may have further members that aren't given here. A pair of members is compared in the methods that have both. The methods disagree on it if two put it in opposite orders, each by more than any stated margin, and it's otherwise too close to tell if one is within that margin. Signs are counted likewise. A percentage is null where the mean size is within the margin. Agreement between methods doesn't show that they're right.", "quantities": [{"quantity": "binding of the last atom, against a lone adatom, in eV", "methods_and_checks": ["Slab DFT in our DFT code, on the lowest flat and heaped clusters that a search with learned potentials and DFT found. Each semilocal method relaxed those, and any hybrid's or VASP's values are single points. A positive binding is a gain. One that breaks or much stretches a bond of the slab counts as reacted, and is used only where no other was found, or where most clusters react. A cluster is heaped if an atom sits on top of others, or stands over 1.2 Å above one and clearly further from the slab, so an upright one counts. Any other is called flat, and can be tilted, puckered or even three-dimensional. Either may be a saddle. This method missed our own marks against measurements. In r²SCAN+rVV10, dimers' binding on metals had a median error of 47% (0.09 eV; always guessing the measured median gives 34%), too strong in 6 of 14, with the right sign in 10 of 11 changes over 0.1 eV. Lone atoms' binding, nearly all on metals, had a median error of 26% (0.53 eV; always guessing the measured median gives 15%), too strong in 21 of 26, with the right sign in 48 of 62 changes over 0.1 eV. Whether the flat cluster of six is the lower gave the observed wetting in 50 of 59 pairs, and wrongly said 'wets' in 9 and 'does not wet' in 0, while guessing that metals alone are wetted gets 50. No nitride, silica or passivated face was among these. The search can miss a form's lowest cluster, and the slab, its mesh or a sheet's cell can be too small. A search of twice the effort from another seed, on 25 random pairs whose surface mostly stays intact, ended over 0.1 eV lower for 8 of 129 structures and as much higher for 1 (by at most 1.2 eV, or 11% of that one's binding against free atoms). It found 6 forms that the first hadn't, and missed 3. With a denser mesh (and a metal one layer thicker) or a wider sheet, the binding per atom of 12 clusters of four against free atoms moved by at most 0.09 eV (2%). Heaped less flat moved by at most 0.11 eV (10% of its mean size), but for one case whose new search missed the lowest heap, by 2.0 eV."], "members": [{"member": "2 atoms", "note": "Its own record lists doubts.", "PBEsol": 0.24, "r²SCAN+rVV10": 0.36, "RPBE": 0.31}, {"member": "3 atoms", "note": "Its own record lists doubts.", "PBEsol": 0.41, "r²SCAN+rVV10": 0.41, "RPBE": 0.45}, {"member": "4 atoms", "note": "Its own record lists doubts.", "PBEsol": 0.54, "r²SCAN+rVV10": 0.78, "RPBE": 0.62}, {"member": "5 atoms", "note": "Its own record lists doubts.", "PBEsol": 0.37, "r²SCAN+rVV10": 0.35, "RPBE": 0.4}, {"member": "6 atoms", "note": "Its own record lists doubts.", "PBEsol": 0.38, "r²SCAN+rVV10": 0.35, "RPBE": 0.4}], "agreement": {"margin": 0.05, "all methods": {"on_each_member's_sign": {"agree": 5, "disagree": 0}, "on_each_pair's_order": {"agree": 4, "disagree": 0, "too_close_to_tell": 6}}, "r²SCAN+rVV10 against PBEsol": {"on_each_member's_sign": {"agree": 5, "disagree": 0}, "on_each_pair's_order": {"agree": 4, "disagree": 0, "too_close_to_tell": 6}, "mean_difference": 0.062, "mean_absolute_difference_as_percent_of_the_mean_size": 21.1, "mean_absolute_difference_in_changes_between_members_as_percent_of_their_mean_size": 106.2}, "RPBE against PBEsol": {"on_each_member's_sign": {"agree": 5, "disagree": 0}, "on_each_pair's_order": {"agree": 7, "disagree": 0, "too_close_to_tell": 3}, "mean_difference": 0.048, "mean_absolute_difference_as_percent_of_the_mean_size": 12.4, "mean_absolute_difference_in_changes_between_members_as_percent_of_their_mean_size": 25.0}}}, {"quantity": "energy per atom over the bulk metal, in eV", "methods_and_checks": ["Slab DFT in our DFT code, on the lowest flat and heaped clusters that a search with learned potentials and DFT found. Each semilocal method relaxed those, and any hybrid's or VASP's values are single points. A positive binding is a gain. One that breaks or much stretches a bond of the slab counts as reacted, and is used only where no other was found, or where most clusters react. A cluster is heaped if an atom sits on top of others, or stands over 1.2 Å above one and clearly further from the slab, so an upright one counts. Any other is called flat, and can be tilted, puckered or even three-dimensional. Either may be a saddle. This method missed our own marks against measurements. In r²SCAN+rVV10, dimers' binding on metals had a median error of 47% (0.09 eV; always guessing the measured median gives 34%), too strong in 6 of 14, with the right sign in 10 of 11 changes over 0.1 eV. Lone atoms' binding, nearly all on metals, had a median error of 26% (0.53 eV; always guessing the measured median gives 15%), too strong in 21 of 26, with the right sign in 48 of 62 changes over 0.1 eV. Whether the flat cluster of six is the lower gave the observed wetting in 50 of 59 pairs, and wrongly said 'wets' in 9 and 'does not wet' in 0, while guessing that metals alone are wetted gets 50. No nitride, silica or passivated face was among these. The search can miss a form's lowest cluster, and the slab, its mesh or a sheet's cell can be too small. A search of twice the effort from another seed, on 25 random pairs whose surface mostly stays intact, ended over 0.1 eV lower for 8 of 129 structures and as much higher for 1 (by at most 1.2 eV, or 11% of that one's binding against free atoms). It found 6 forms that the first hadn't, and missed 3. With a denser mesh (and a metal one layer thicker) or a wider sheet, the binding per atom of 12 clusters of four against free atoms moved by at most 0.09 eV (2%). Heaped less flat moved by at most 0.11 eV (10% of its mean size), but for one case whose new search missed the lowest heap, by 2.0 eV."], "members": [{"member": "2 atoms", "note": "Its own record lists doubts.", "PBEsol": -0.25, "r²SCAN+rVV10": -0.22, "RPBE": 0.03}, {"member": "3 atoms", "note": "Its own record lists doubts.", "PBEsol": -0.34, "r²SCAN+rVV10": -0.3, "RPBE": -0.07}, {"member": "4 atoms", "note": "Its own record lists doubts.", "PBEsol": -0.43, "r²SCAN+rVV10": -0.43, "RPBE": -0.17}, {"member": "5 atoms", "note": "Its own record lists doubts.", "PBEsol": -0.44, "r²SCAN+rVV10": -0.43, "RPBE": -0.18}, {"member": "6 atoms", "note": "Its own record lists doubts.", "PBEsol": -0.45, "r²SCAN+rVV10": -0.42, "RPBE": -0.18}], "agreement": {"margin": 0.04, "all methods": {"on_each_member's_sign": {"agree": 4, "disagree": 0, "too_close_to_tell": 1}, "on_each_pair's_order": {"agree": 7, "disagree": 0, "too_close_to_tell": 3}}, "r²SCAN+rVV10 against PBEsol": {"on_each_member's_sign": {"agree": 5, "disagree": 0}, "on_each_pair's_order": {"agree": 7, "disagree": 0, "too_close_to_tell": 3}, "mean_difference": 0.022, "mean_absolute_difference_as_percent_of_the_mean_size": 5.8, "mean_absolute_difference_in_changes_between_members_as_percent_of_their_mean_size": 20.0}, "RPBE against PBEsol": {"on_each_member's_sign": {"agree": 4, "disagree": 0, "too_close_to_tell": 1}, "on_each_pair's_order": {"agree": 7, "disagree": 0, "too_close_to_tell": 3}, "mean_difference": 0.268, "mean_absolute_difference_as_percent_of_the_mean_size": 70.2, "mean_absolute_difference_in_changes_between_members_as_percent_of_their_mean_size": 10.0}}}, {"quantity": "heaped less flat, for the whole cluster (positive if flat is lower), in eV", "methods_and_checks": ["Slab DFT in our DFT code, on the lowest flat and heaped clusters that a search with learned potentials and DFT found. Each semilocal method relaxed those, and any hybrid's or VASP's values are single points. A positive binding is a gain. One that breaks or much stretches a bond of the slab counts as reacted, and is used only where no other was found, or where most clusters react. A cluster is heaped if an atom sits on top of others, or stands over 1.2 Å above one and clearly further from the slab, so an upright one counts. Any other is called flat, and can be tilted, puckered or even three-dimensional. Either may be a saddle. This method missed our own marks against measurements. In r²SCAN+rVV10, dimers' binding on metals had a median error of 47% (0.09 eV; always guessing the measured median gives 34%), too strong in 6 of 14, with the right sign in 10 of 11 changes over 0.1 eV. Lone atoms' binding, nearly all on metals, had a median error of 26% (0.53 eV; always guessing the measured median gives 15%), too strong in 21 of 26, with the right sign in 48 of 62 changes over 0.1 eV. Whether the flat cluster of six is the lower gave the observed wetting in 50 of 59 pairs, and wrongly said 'wets' in 9 and 'does not wet' in 0, while guessing that metals alone are wetted gets 50. No nitride, silica or passivated face was among these. The search can miss a form's lowest cluster, and the slab, its mesh or a sheet's cell can be too small. A search of twice the effort from another seed, on 25 random pairs whose surface mostly stays intact, ended over 0.1 eV lower for 8 of 129 structures and as much higher for 1 (by at most 1.2 eV, or 11% of that one's binding against free atoms). It found 6 forms that the first hadn't, and missed 3. With a denser mesh (and a metal one layer thicker) or a wider sheet, the binding per atom of 12 clusters of four against free atoms moved by at most 0.09 eV (2%). Heaped less flat moved by at most 0.11 eV (10% of its mean size), but for one case whose new search missed the lowest heap, by 2.0 eV."], "members": [{"member": "4 atoms", "note": "Its own record lists doubts.", "PBEsol": 1.99, "r²SCAN+rVV10": 2.08, "RPBE": 1.53}, {"member": "5 atoms", "note": "Its own record lists doubts.", "PBEsol": 1.17, "r²SCAN+rVV10": 1.15, "RPBE": 0.75}, {"member": "6 atoms", "note": "Its own record lists doubts.", "PBEsol": 1.18, "r²SCAN+rVV10": 1.15, "RPBE": 0.75}], "agreement": {"margin": 0.05, "all methods": {"on_each_member's_sign": {"agree": 3, "disagree": 0}, "on_each_pair's_order": {"agree": 2, "disagree": 0, "too_close_to_tell": 1}}, "r²SCAN+rVV10 against PBEsol": {"on_each_member's_sign": {"agree": 3, "disagree": 0}, "on_each_pair's_order": {"agree": 2, "disagree": 0, "too_close_to_tell": 1}, "mean_difference": 0.0133, "mean_absolute_difference_as_percent_of_the_mean_size": 3.2, "mean_absolute_difference_in_changes_between_members_as_percent_of_their_mean_size": 14.6}, "RPBE against PBEsol": {"on_each_member's_sign": {"agree": 3, "disagree": 0}, "on_each_pair's_order": {"agree": 2, "disagree": 0, "too_close_to_tell": 1}, "mean_difference": -0.437, "mean_absolute_difference_as_percent_of_the_mean_size": 30.2, "mean_absolute_difference_in_changes_between_members_as_percent_of_their_mean_size": 4.9}}}]}